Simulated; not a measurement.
{"film": "amorphous In–Ga–Zn oxide (In:Ga:Zn = 1:2:1)", "defect": "one H in an oxygen vacancy", "series": "Single H atoms in oxygen vacancies in amorphous In–Ga–Zn oxide (In:Ga:Zn = 1:2:1), from site to site", "method": "Plane-wave PAW DFT in our DFT code, at the one k-point (¼, ¼, ¼) and at the film's own fixed lattice. r²SCAN found the structures, with the middle of a smooth cutoff at 330 eV in the searches and then at 540 eV. HSE06, DD-PBE0 and HISS are single points at those structures, at 510 eV. DD-PBE0 has 1/ε∞ = 0.287 of exact exchange, by the film's calculated ε∞, and HISS is a double range-separated hybrid. An even number of electrons was relaxed without spin, and then tested for a lower magnetic state in r²SCAN, but in the hybrids only at saddles with a narrow gap. \"HSE06, relaxed\" is no single point, but has each structure converged again in HSE06. At each charge DFT relaxed starting structures about the site, and for a full shell that stayed there a learned potential proposed more. The lowest form at the site was taken, which needn't be the lowest in the cell. Where hops were searched, it then settled, step by step, into any lower minimum that it reaches with its electrons kept, either over less than 0.2 eV or, if that minimum is no hop away, by a way no higher than its lowest hop. Values are for the settled form unless they say otherwise. Only forms with the H on metal were searched, and a hydroxyl beside trapped electrons may lie lower. Further electrons count as the defect's if a metal within 4.2 Å of the H has a good share of them, so their trap may be a new bond beside it. Some starts at −1 moved metals or an O by 1 to 3 Å to make room for one, and how fast such a form arises is unknown. The learned potential followed up only the first round of those starts, and only where that gave a new or lower form. A hop moves an O or H by over 1.5 Å to another site, or changes what an H is bonded to. It keeps any trapped electrons at every minimum and saddle on its way, and in r²SCAN has a barrier back of at least 0.15 eV. Its barrier is r²SCAN's highest saddle over the start, with no zero-point energy or correction for images. Where it has several, those within 0.1 eV of that one were tested too, and some lower ones, as where its prefactor is large. Its rate adds the waiting time over any of them that lengthens the wait by a quarter or more in some method. An untested one may still be the slowest. A rate is along that one way, and counts no time in any minimum but the start. A hop's end may fall further. A single hop may be undone, so these aren't the activation energies of diffusion. Climbing-image nudged elastic bands (NEBs) ran towards the likeliest neighbouring minima. A saddle was sought at each hump, and any that converged was relaxed down both sides, until saddles, or NEBs with no hump, joined the two ends, or a few rounds had run. The lowest hops found are given, with each sort of end in turn. Rates are from harmonic transition-state theory with quantum modes and no thermal expansion, times Skodje and Truhlar's tunnelling factor for a parabolic barrier. A prefactor is one saddle's rate divided by exp(−barrier/kT), so it includes the zero-point energy, which the barrier leaves out. Every method's rate has r²SCAN's prefactor, in which any other mode within 15 cm⁻¹ of zero counts as 15. The modes are the whole cell's, at the lower cutoff. Structures and charges are r²SCAN's. In, Ga and Zn count as bonded to O within 2.65, 2.35 and 2.5 Å, and to H within 2.45, 2.2 and 2.25. A bond to O is broken or made if it passes that by 0.15 Å on both sides. Coordinates are in Å from the O, the vacant site, the H or the middle of two H.", "film's_making": "The film is modelled by 8 cubic, periodic and stoichiometric cells of 171 atoms, with no surface and no hydrogen of their own. A learned potential cooled each from a melt, at 10 K/ps from 1,900 to 700 K, at no pressure. r²SCAN relaxed the cells to zero pressure, though a cube keeps a shear stress of about 1 GPa, and aged them: it put a vacancy (neutral, and +2) or a proton at each O, or a hydride beside each metal atom, relaxed, undid that and relaxed again, and kept any form that was over 0.04 eV lower with no O–O or metal–metal bond. A wider search can still find lower ones. A sputtered or ALD film isn't made so, and its structure may differ.", "known_errors": "At 34 sites r²SCAN's search was repeated with twice the effort and another seed. Of their 50 lowest barriers, 37 stayed within 0.05 eV. The rest moved by a median of 24%, and three several-fold, mostly as the defect began in another form. At the full cutoff and with opposite finite differences, 12 hops' r²SCAN prefactors moved by 0.08 of a decade (root mean square; 20%), but the harmonic approximation itself wasn't tested. Converged again in cells eight times as large, in r²SCAN at the lower cutoff, 61 barriers moved by 0.10 eV (root mean square; 12% of their mean), and most where the defect rearranges the film widely. Nine more had saddles whose filled level lay over r²SCAN's conduction edge or within 0.3 eV of it, and at least four of those ionised. Even with their electrons kept at the defect, the nine fell by 25% on average (17% in HSE06 at those structures), and two by over 75%. At the same structures, 31 r²SCAN barriers differed in VASP by 0.05 eV (root mean square; 6%). Against the RPA at the same structures, 36 barriers of defects with H were on average 12% lower in r²SCAN, and 7 to 8% in HSE06 and DD-PBE0, while HISS's scattered by 12%. For 24 of bare vacancies, the root mean square difference was 5% in HSE06 and DD-PBE0, 10% in r²SCAN and 14% in HISS.", "lab_check": "We found no measured barrier or rate that is known to be this defect's, so these values are unchecked. Models of films' anneals and transistors' drift that were built on like calculations have missed their tests against measurements.", "cell": {"atoms": "In18 Ga36 Zn18 O99", "side_Å": 12.81, "film's_density_g/cm³": 5.66}, "site": "cell 7, site 97 (InGa2), an O that was chosen at random, apart from its cell's others", "charges": [{"charge": "+1", "start": {"vacant_O_site_in_the_perfect_film": {"its_metals_(and_how_many_O_each_has)": "Ga at 1.85 Å (5 O), Ga at 1.86 Å (4 O), In at 2.22 Å (7 O)", "Bader_charge_e": -1.33, "electron's_potential_energy_over_the_mean_at_O_eV": 0.44}, "hydrogen_is": "H on metal", "hydrogen": [{"nearest_O_Å": 2.64, "its_metals": "Ga at 1.59 Å (4 O)", "Bader_charge_e": -0.43}]}, "search": "36 relaxations at neighbouring places, 36 NEBs and 35 saddles", "ionising": "It can give electrons to the conduction band, as it becomes a hydroxyl. In r²SCAN the lowest such way found has its top 1.63 eV over the start. That is only an upper bound, and has no rate, since the band lies well over its true edge at this k-point.", "hops": [{"hop": "H moves among the metals", "saddles_on_the_way": 1, "H_moves_Å": [2.9], "film's_change": {"furthest_move": "O by 1.03 Å", "move_over_0.5_Å": "3 O and 1 Ga", "bonds_broken": "1 In–O and 1 Zn–O", "bonds_made": "1 Ga–O"}, "saddle": {"its_unstable_mode_moves_most": "H", "hydrogen": [{"nearest_O_Å": 2.385, "its_metals": "Zn at 1.58 Å (3 O)", "Bader_charge_e": -0.42}], "atoms_within_3.5_Å_of_the_moving_H_xyz": "H 0.00 0.00 0.00; Zn 0.16 1.54 -0.31; O 0.18 -2.32 0.53; O 0.65 -0.58 -2.33; Zn -0.41 -1.24 2.17; In 1.71 -1.76 -0.94; Ga -1.32 -0.53 -2.41; O -1.50 2.39 0.37; O -0.84 0.60 2.67; O 1.32 2.34 1.09; O 1.02 2.42 -1.96; O -1.49 -2.32 -1.87; O -1.64 1.27 -2.61; Ga -2.10 1.81 1.99; O 2.21 -0.53 2.59; Ga 1.49 0.90 -3.01; Ga 2.04 1.32 2.48", "imaginary_wavenumber_cm⁻¹": 187}, "end": {"hydrogen_is": "H on metal", "hydrogen": [{"nearest_O_Å": 2.512, "its_metals": "Zn at 1.65 Å (3 O), In at 1.99 Å (5 O)", "Bader_charge_e": -0.43}]}, "end_over_the_start_eV": {"r²SCAN": 0.88, "HSE06": 0.9, "DD-PBE0": 0.93, "HISS": 1.06, "HSE06, relaxed": 0.88}, "barrier_eV": {"r²SCAN": 1.06, "HSE06": 1.09, "DD-PBE0": 1.12, "HISS": 1.22, "HSE06, relaxed": 1.07}, "barrier's_range_across_methods": {"eV": 0.16, "percent_of_their_mean": 15}, "zero-point_change_eV": -0.06, "rates": {"100 °C": {"prefactor_THz": 41.0, "log10_of_the_rate_per_second": {"r²SCAN": -0.7, "HSE06": -1.1, "DD-PBE0": -1.5, "HISS": -2.9, "HSE06, relaxed": -0.9}, "range_in_decades": 2.2, "H's_rate_over_D's": 1.5}, "250 °C": {"prefactor_THz": 31.0, "log10_of_the_rate_per_second": {"r²SCAN": 3.3, "HSE06": 3.0, "DD-PBE0": 2.7, "HISS": 1.7, "HSE06, relaxed": 3.2}, "range_in_decades": 1.6, "H's_rate_over_D's": 1.4}, "400 °C": {"prefactor_THz": 27.0, "log10_of_the_rate_per_second": {"r²SCAN": 5.5, "HSE06": 5.3, "DD-PBE0": 5.1, "HISS": 4.3, "HSE06, relaxed": 5.4}, "range_in_decades": 1.2, "H's_rate_over_D's": 1.3}}}, {"hop": "from H on metal to a hydroxyl", "saddles_on_the_way": 1, "H_moves_Å": [1.38], "film's_change": {"furthest_move": "O by 0.57 Å", "move_over_0.5_Å": "1 O", "bonds_broken": "1 Zn–O"}, "saddle": {"its_unstable_mode_moves_most": "H", "hydrogen": [{"nearest_O_Å": 1.264, "next_O_Å": 2.66, "between_those_O_Å": 2.93, "nearest_O's_metals": "Ga at 1.92 Å (5 O), Zn at 2.01 Å (4 O), In at 2.16 Å (5 O)", "Bader_charge_e": 0.17}], "atoms_within_3.5_Å_of_the_moving_H_xyz": "H 0.00 0.00 0.00; O 0.12 1.21 0.36; Ga 0.14 -1.06 -1.48; Zn 2.01 1.02 -0.31; Ga -0.41 1.14 2.20; In -1.10 1.87 -1.29; O -2.54 0.46 -0.61; O -0.04 0.57 -2.62; O 2.46 -0.67 -1.30; O -2.03 0.09 2.07; O 0.86 -0.06 2.84; O -1.66 -1.48 -2.49; Zn 1.24 -1.95 2.46; Ga -2.95 -1.19 -1.20; O -2.43 -2.42 0.10; Zn -2.04 -1.87 2.04; O 0.49 -2.90 -1.78", "imaginary_wavenumber_cm⁻¹": 1275}, "end": {"hydrogen_is": "a hydroxyl", "hydrogen": [{"nearest_O_Å": 1.002, "next_O_Å": 2.53, "between_those_O_Å": 2.89, "nearest_O's_metals": "Ga at 2.02 Å (6 O), Zn at 2.07 Å (4 O), In at 2.23 Å (5 O)", "Bader_charge_e": 0.51}], "trapped_electrons": {"of_the_highest_filled_level": "Ga with 4 O has 22% (and gains 0.76 e)"}}, "end_over_the_start_eV": {"r²SCAN": 1.18, "HSE06": 1.23, "DD-PBE0": 1.34, "HISS": 1.63, "HSE06, relaxed": 1.19}, "barrier_eV": {"r²SCAN": 1.38, "HSE06": 1.45, "DD-PBE0": 1.52, "HISS": 1.73, "HSE06, relaxed": 1.44}, "barrier's_range_across_methods": {"eV": 0.35, "percent_of_their_mean": 23}, "zero-point_change_eV": -0.08, "rates": {"100 °C": {"prefactor_THz": 490.0, "log10_of_the_rate_per_second": {"r²SCAN": -3.9, "HSE06": -4.9, "DD-PBE0": -5.9, "HISS": -8.7, "HSE06, relaxed": -4.7}, "range_in_decades": 4.7, "H's_rate_over_D's": 2.8}, "250 °C": {"prefactor_THz": 200.0, "log10_of_the_rate_per_second": {"r²SCAN": 1.0, "HSE06": 0.4, "DD-PBE0": -0.4, "HISS": -2.4, "HSE06, relaxed": 0.5}, "range_in_decades": 3.4, "H's_rate_over_D's": 2.1}, "400 °C": {"prefactor_THz": 140.0, "log10_of_the_rate_per_second": {"r²SCAN": 3.8, "HSE06": 3.3, "DD-PBE0": 2.7, "HISS": 1.2, "HSE06, relaxed": 3.4}, "range_in_decades": 2.6, "H's_rate_over_D's": 1.8}}}, {"hop": "H moves among the metals", "saddles_on_the_way": 2, "H_moves_Å": [3.72], "film's_change": {"furthest_move": "Ga by 1.18 Å", "move_over_0.5_Å": "1 Ga, 1 Zn and 1 O", "bonds_broken": "2 Ga–O and 1 Zn–O", "bonds_made": "2 Ga–O and 1 Zn–O"}, "saddle": {"its_unstable_mode_moves_most": "H", "hydrogen": [{"nearest_O_Å": 2.081, "its_metals": "Ga at 1.53 Å (4 O)", "Bader_charge_e": -0.35}], "atoms_within_3.5_Å_of_the_moving_H_xyz": "H 0.00 0.00 0.00; Ga -1.41 0.32 -0.50; O 1.44 1.03 1.09; O -1.75 -1.73 0.20; In -0.35 -2.22 -1.33; In 2.01 -0.88 1.43; Ga 1.79 1.84 -0.51; O 1.46 -2.24 -0.10; O 0.96 1.45 -2.06; O -1.53 2.20 -0.72; O -1.61 -0.60 -2.21; O 0.30 -1.39 2.78; Zn 0.53 2.52 1.89; O -3.36 0.29 -0.53", "imaginary_wavenumber_cm⁻¹": 185}, "end": {"hydrogen_is": "H on metal", "hydrogen": [{"nearest_O_Å": 2.382, "its_metals": "Ga at 1.64 Å (4 O), In at 2.12 Å (6 O)", "Bader_charge_e": -0.46}]}, "end_over_the_start_eV": {"r²SCAN": 1.14, "HSE06": 1.14, "DD-PBE0": 1.18, "HISS": 1.34, "HSE06, relaxed": 1.11}, "barrier_eV": {"r²SCAN": 1.42, "HSE06": 1.38, "DD-PBE0": 1.39, "HISS": 1.47, "HSE06, relaxed": 1.36}, "barrier's_range_across_methods": {"eV": 0.11, "percent_of_their_mean": 8}, "zero-point_change_eV": -0.02, "rates": {"100 °C": {"prefactor_THz": 25.0, "log10_of_the_rate_per_second": {"r²SCAN": -5.8, "HSE06": -5.2, "DD-PBE0": -5.4, "HISS": -6.5, "HSE06, relaxed": -5.0}, "range_in_decades": 1.5, "H's_rate_over_D's": 1.0}, "250 °C": {"prefactor_THz": 26.0, "log10_of_the_rate_per_second": {"r²SCAN": -0.3, "HSE06": 0.1, "DD-PBE0": 0.0, "HISS": -0.8, "HSE06, relaxed": 0.3}, "range_in_decades": 1.1, "H's_rate_over_D's": 1.1}, "400 °C": {"prefactor_THz": 26.0, "log10_of_the_rate_per_second": {"r²SCAN": 2.8, "HSE06": 3.1, "DD-PBE0": 3.0, "HISS": 2.4, "HSE06, relaxed": 3.2}, "range_in_decades": 0.8, "H's_rate_over_D's": 1.1}}}]}], "note_on_the_runs": "A run of rough relaxations has up to four, with the time of all and the steps of the longest.", "run_times": ["rough r²SCAN relaxations of a search, in our DFT code, 9 runs (171 atoms): 305 to 596 s each on 8 vCPUs (AMD EPYC).", "rough r²SCAN bands, with their saddles and descents, in our DFT code, 36 runs (171 atoms): 101 to 2,196 s each on 8 vCPUs (AMD EPYC).", "r²SCAN saddle search and single point, in our DFT code, 4 runs (171 atoms): 308 to 401 s each on 8 vCPUs (AMD EPYC).", "single points in HSE06, DD-PBE0, HISS, with the search for lower states, in our DFT code, 6 runs (171 atoms): 48 to 97 s each on one H200.", "HSE06 saddle search and single point, in our DFT code, 3 runs (171 atoms): 30 to 40 s each on one H200.", "r²SCAN relaxation and single point, in our DFT code, 3 runs (171 atoms): 228 to 333 s each on 8 vCPUs (AMD EPYC).", "HSE06 relaxation and single point, in our DFT code, 3 runs (171 atoms): 26 to 33 s each on one H200.", "the whole cell's rough r²SCAN force constants, by finite differences, in our DFT code, 4 runs (171 atoms): 171 to 189 s each on one H200."]}